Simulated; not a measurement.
{"property": "wetting of a surface by a metal: the energies of its first pseudomorphic layers", "metal": "Ir", "substrate": "Al(110)", "series": ["Whole layers on Al(110), by the metal", "Whole layers of Ir, by the substrate"], "slab": "The slab was cut from the bulk crystal, and its lowest 3 atoms are held. Its cell has 11 atoms.", "method": "Plane-wave PAW DFT, with a dipole correction, a 17×12 k-mesh shifted off Γ and 0.15 eV of Gaussian smearing, from which the energies are extrapolated to none. r²SCAN+rVV10 (cutoff 570 eV) chose the structures. PBEsol (420 eV), rev-vdW-DF2 (420 eV) and RPBE (420 eV) relaxed those again wherever they give a value, with no wider search. Each of these has its own lattice constant. In the DFT code each final energy had a search for lower electronic states with collinear spins, which doesn't try every magnetic order. There is no spin–orbit, zero-point or thermal term, and no vibrations were calculated. The free atom is in each method's lowest state, which needn't be the real atom's.", "search": "Each layer has one atom in the face's smallest cell. It was relaxed from each deep hollow of the best stack so far. The stacks of two and three were also built whole on the clean slab, with each layer in either of its two deepest places, and relaxed. Each method then relaxed the best again from a shifted start with no symmetry, while the other places may be saddles. The face's smallest cell allows nothing with a longer period, such as a slightly denser or looser layer, a dislocation, a ripple, or an alloy or antiferromagnetic order within a layer, any of which could lie lower. The clean face is unreconstructed too, which favours wetting where the real one reconstructs.", "definitions": "A layer's energy is the best stack's with it less the best without it, for each atom, over the unstrained bulk metal. If the first is negative, a whole layer is lower than large islands on this bare surface, so the metal wets it in equilibrium. If it's positive, this pseudomorphic layer alone doesn't wet.", "known_errors": "This method missed our own mark against measurements. In r²SCAN+rVV10 the first layer's sign gave the observed growth in 29 of 35 pairs, and wrongly said 'wets' in 1 and 'does not wet' in 5, while guessing that metals alone are wetted gets 29. Most of the latter misses are cobalt's. Real growth needn't be in equilibrium, and no nitride or carbide was among those pairs. On twelve of their own faces, metals' layers, which should be zero, were within 0.04 eV of it (about 1% of their cohesive energies). The smallest cell can hold a layer that isn't stable. ", "doubts": ["Some of these results are doubtful; see the notes after them."], "layers'_energies_over_the_bulk_metal_eV": {"layer 3": {"r²SCAN+rVV10": -0.17, "PBEsol": -0.13, "rev-vdW-DF2": -0.21, "RPBE": -0.21}}, "agreement_on_the_sign": {"layer 1": "all 4 methods agree", "layer 3": "all 4 methods agree"}, "whole_stack_of_2_over_the_bulk_metal_for_each_cell_eV": {"r²SCAN+rVV10": 0.4, "PBEsol": 0.42, "rev-vdW-DF2": 0.41, "RPBE": 0.11}, "free_atom's_unpaired_electrons": {"r²SCAN+rVV10": 3.0, "PBEsol": 3.0, "rev-vdW-DF2": 3.0, "RPBE": 3.0}, "bulk_metal_cohesive_energy_eV": {"r²SCAN+rVV10": 7.58, "PBEsol": 8.38, "rev-vdW-DF2": 7.71, "RPBE": 6.53}, "in_r²SCAN+rVV10": {"surface_cell_ang": [[2.821, 0.0], [0.0, 3.99]], "bulk_metal": "fcc, with a = 3.834 Å", "principal_strains_of_the_layers_percent": {"against its own fcc (110)": [4.1, 4.1]}, "clean_slab": {"work_function_eV": 4.1}, "with 1 layer": {"neighbours_beneath_from_the_first_layer_up": ["2 Al at 2.46 Å and 4 Al at 2.49 Å"], "Hirshfeld_moments_from_the_first_layer_up_muB": [0.0], "top_layer's_d_band_centre_within_-10_to_8_eV_of_the_Fermi_level_eV": -2.23, "work_function_eV": 4.5, "atoms_ang": ["Al 0.000 0.000 2.000", "Al 1.410 1.995 3.410", "Al 0.000 0.000 4.821", "Al 1.410 1.995 6.211", "Al -0.002 0.000 7.641", "Al 1.407 1.996 9.072", "Al -0.004 0.001 10.496", "Al 1.405 1.996 11.881", "Al -0.008 0.001 13.280", "Al 1.402 1.995 14.696", "Al 1.401 0.002 17.200", "Ir 2.812 1.997 16.711"]}, "with 2 layers": {"neighbours_beneath_from_the_first_layer_up": ["1 Al at 2.62 Å and 4 Al at 2.80 Å, and straight above Al at a depth of 2.62 Å"], "Hirshfeld_moments_from_the_first_layer_up_muB": [0.17, 0.37], "top_layer's_d_band_centre_within_-10_to_8_eV_of_the_Fermi_level_eV": -2.25, "work_function_eV": 5.17, "atoms_ang": ["Al 0.000 0.000 2.000", "Al 1.410 1.995 3.410", "Al 0.000 0.000 4.821", "Al 1.410 1.995 6.222", "Al 0.000 0.000 7.651", "Al 1.410 1.995 9.074", "Al 0.000 0.000 10.480", "Al 1.410 1.995 11.892", "Al 0.000 0.000 13.303", "Al 1.410 1.995 14.751", "Al 0.000 0.000 16.012", "Ir 1.410 1.995 17.372", "Ir 2.821 3.990 18.338"]}, "with 3 layers": {"neighbours_beneath_from_the_first_layer_up": ["1 Al at 2.44 Å, 2 Al at 2.53 Å and 2 Al at 2.57 Å, and straight above Al at a depth of 2.44 Å", "1 Al at 2.69 Å and 2 Ir at 2.73 Å", "2 Ir at 2.55 Å, 2 Ir at 2.57 Å and 1 Ir at 2.74 Å"], "Hirshfeld_moments_from_the_first_layer_up_muB": [0.0, 0.0, 0.0], "top_layer's_d_band_centre_within_-10_to_8_eV_of_the_Fermi_level_eV": -2.16, "work_function_eV": 5.42, "atoms_ang": ["Al 0.000 0.000 2.000", "Al 1.410 1.995 3.410", "Al 0.000 0.000 4.821", "Al 1.410 1.995 6.213", "Al 0.000 0.004 7.636", "Al 1.410 2.000 9.056", "Al 0.000 0.004 10.480", "Al 1.410 2.000 11.863", "Al 0.000 0.004 13.306", "Al 1.410 2.000 14.651", "Al 0.000 -0.001 16.358", "Ir 1.410 2.015 17.088", "Ir 2.821 3.389 18.980", "Ir 4.232 5.368 19.754"]}}, "notes_on_the_results": {"doubts": ["In r²SCAN+rVV10, PBEsol, rev-vdW-DF2 and RPBE the substrate is intact under the stack of 2, but torn under that of 1, so layer 2's energy isn't given there. The whole stack's is.", "Under the stack of 1 an atom of the substrate moved by 1.8 Å in r²SCAN+rVV10, 1.8 Å in PBEsol, 1.8 Å in rev-vdW-DF2 and 1.8 Å in RPBE, so the energy there includes a change of the substrate itself.", "A stack of 2 under which the substrate had torn or sheared, by over 0.8 Å, was 0.27 eV lower in r²SCAN+rVV10, and was set aside.", "A stack of 3 under which the substrate had torn or sheared, by over 0.8 Å, was 0.86 eV lower in r²SCAN+rVV10, and was set aside."]}, "run_times": ["r²SCAN+rVV10 relaxation of a bulk metal in the DFT code, 2 runs (1 atoms): 7 to 12 s each on 8 vCPUs (AMD EPYC).", "r²SCAN+rVV10 relaxation of a clean slab (11 atoms): 31 s on 16 vCPUs (AMD EPYC).", "r²SCAN+rVV10 relaxation of whole layers, with the search for lower states, in the DFT code, 20 runs (12 to 14 atoms): 136 to 674 s each on 8 vCPUs (AMD EPYC, Intel Xeon).", "r²SCAN+rVV10 relaxation of whole layers from a shifted start, with no symmetry, in the DFT code, 7 runs (12 to 14 atoms): 39 to 973 s each on 8 vCPUs (AMD EPYC, Intel Xeon).", "PBEsol relaxation of a bulk metal in the DFT code, 2 runs (1 atoms): 5 to 8 s each on 8 vCPUs (AMD EPYC).", "PBEsol relaxation of a clean slab (11 atoms): 8 s on 16 vCPUs (AMD EPYC).", "PBEsol relaxation of whole layers, with the search for lower states, in the DFT code, 6 runs (12 to 14 atoms): 37 to 108 s each on 8 vCPUs (AMD EPYC).", "PBEsol relaxation of whole layers from a shifted start, with no symmetry, in the DFT code, 6 runs (12 to 14 atoms): 22 to 135 s each on 8 vCPUs (AMD EPYC, Intel Xeon).", "rev-vdW-DF2 relaxation of a bulk metal in the DFT code, 2 runs (1 atoms): 6 to 7 s each on 8 vCPUs (AMD EPYC).", "rev-vdW-DF2 relaxation of a clean slab (11 atoms): 10 s on 16 vCPUs (AMD EPYC).", "rev-vdW-DF2 relaxation of whole layers, with the search for lower states, in the DFT code, 6 runs (12 to 14 atoms): 47 to 158 s each on 8 vCPUs (AMD EPYC).", "rev-vdW-DF2 relaxation of whole layers from a shifted start, with no symmetry, in the DFT code, 6 runs (12 to 14 atoms): 24 to 96 s each on 8 vCPUs (AMD EPYC, AMD EPYC 9755).", "RPBE relaxation of a bulk metal in the DFT code, 2 runs (1 atoms): 6 to 9 s each on 8 vCPUs (AMD EPYC).", "RPBE relaxation of a clean slab (11 atoms): 8 s on 16 vCPUs (AMD EPYC).", "RPBE relaxation of whole layers, with the search for lower states, in the DFT code, 6 runs (12 to 14 atoms): 33 to 151 s each on 8 vCPUs (AMD EPYC, Intel Xeon).", "RPBE relaxation of whole layers from a shifted start, with no symmetry, in the DFT code, 6 runs (12 to 14 atoms): 24 to 95 s each on 8 vCPUs (AMD EPYC, Intel Xeon).", "r²SCAN+rVV10 single point of a clean slab, with the search for lower states, in the DFT code (11 atoms): 44 s on 16 vCPUs (AMD EPYC).", "r²SCAN+rVV10 states of a free atom in the DFT code (1 atoms): 242 s on 8 vCPUs (AMD EPYC).", "PBEsol single point of a clean slab, with the search for lower states, in the DFT code (11 atoms): 23 s on 16 vCPUs (AMD EPYC).", "PBEsol states of a free atom in the DFT code (1 atoms): 30 s on 8 vCPUs (AMD EPYC).", "rev-vdW-DF2 single point of a clean slab, with the search for lower states, in the DFT code (11 atoms): 26 s on 16 vCPUs (AMD EPYC).", "rev-vdW-DF2 states of a free atom in the DFT code (1 atoms): 164 s on 8 vCPUs (AMD EPYC).", "RPBE single point of a clean slab, with the search for lower states, in the DFT code (11 atoms): 24 s on 16 vCPUs (AMD EPYC).", "RPBE states of a free atom in the DFT code (1 atoms): 49 s on 8 vCPUs (AMD EPYC)."]}